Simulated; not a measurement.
{"series": "Defects between the sites in wurtzite GaN, at the charge +2", "what_changes": "the guest", "about": "These values are gathered from the members' own records, and the series may have further members that aren't given here. A pair of members is compared in the methods that have both. The methods disagree on it if two put it in opposite orders, each by more than any stated margin, and it's otherwise too close to tell if one is within that margin. Signs are counted likewise. A percentage is null where the mean size is within the margin. Agreement between methods doesn't show that they're right.", "quantities": [{"quantity": "the relaxation volume with the Fermi level tied to the conduction band's edge, in Å³", "methods_and_checks": ["Plane-wave PAW DFT, from supercells' stresses, with each method on its own lattice. Against measurements, and as a share of their mean size, HSE06 missed the volumes of 12 dopants in Si, Ge, GaAs and diamond by 20% on average, the pressure shifts of 16 levels in Si, Ge, GaAs and InP by 19%, and the traceless dipoles of 6 defects in Si and diamond by 26%, with every clear sign right. Most of those levels' shifts are largely the band's own. No other host was checked, and so no oxide or nitride."], "members": [{"member": "an interstitial Ag", "HSE06": 32.7, "DD-r²SCAN": 32.2, "r²SCAN": 32.3}, {"member": "an interstitial Au", "HSE06": 37.2, "DD-r²SCAN": 36.5, "r²SCAN": 36.9}, {"member": "an interstitial Be", "HSE06": 19.3, "DD-r²SCAN": 18.9, "r²SCAN": 19.0}, {"member": "an interstitial Co", "HSE06": 23.7, "DD-r²SCAN": 23.2, "r²SCAN": 23.4}, {"member": "an interstitial Fe", "HSE06": 25.0, "DD-r²SCAN": 24.5, "HSEsol": 23.9}, {"member": "an interstitial Ga", "HSE06": 30.3, "DD-r²SCAN": 29.5, "r²SCAN": 30.1}, {"member": "an interstitial Mo", "HSE06": 29.9, "DD-r²SCAN": 29.7, "r²SCAN": 30.4}, {"member": "an interstitial Ni", "HSE06": 22.2, "DD-r²SCAN": 21.8, "r²SCAN": 22.0}, {"member": "an interstitial Pt", "HSE06": 35.3}, {"member": "an interstitial Ru", "HSE06": 25.4, "DD-r²SCAN": 25.3, "r²SCAN": 25.8}, {"member": "an interstitial Ta", "note": "The search met a lower arrangement of the same atoms, as another defect or with the host rebuilt, so this one is only metastable. At the charge +2 the added Ta has taken a site of Ga, and the atom between the sites is the Ga that it ousted."}, {"member": "an interstitial Ti", "HSE06": 26.6, "DD-r²SCAN": 26.3, "r²SCAN": 26.7}, {"member": "an interstitial W", "note": "At the charge +2 the added W has taken a site of Ga, and the atom between the sites is the Ga that it ousted."}]}]}